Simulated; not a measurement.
{"solid": "BN", "about": "A crystal that was tested as a rival to conductors in their atomic layer deposition. It may be unstable, or no solid at these temperatures. It was relaxed from 3 structures of databases, of which the lowest goes on, with no shaking. No other forms were searched, so this needn't be the lowest or the usual one.", "method": "Plane-wave PAW DFT, with no Hubbard U or spin–orbit coupling. rev-vdW-DF2 made the structures, and the other functionals are single points on those. Each energy had a search for lower electronic states, and is extrapolated to no smearing. optB88-vdW is close kin to rev-vdW-DF2, so their agreement shows little, and RPBE has no dispersion, which leaves layered and molecular crystals strained or unbound. Every functional's thermal terms come from rev-vdW-DF2's harmonic phonons (by phonopy), at a fixed volume, with no electronic, magnetic or configurational entropy. Melting, sublimation and other changes of phase are ignored.", "lab_check": "This sort of solid hasn't been checked against measurements here.", "formation_in_eV_an_atom": {"from": "α-boron and N₂ as an ideal gas at 1 bar", "static_energy": {"rev-vdW-DF2": -1.33, "r²SCAN+rVV10": -1.403, "optB88-vdW": -1.383, "RPBE": -1.113}, "agreement_on_that": "The methods agree on the sign, and range over 0.29 eV an atom, or 22% of their mean.", "enthalpy_at_298_K": {"rev-vdW-DF2": -1.294, "r²SCAN+rVV10": -1.367, "optB88-vdW": -1.347, "RPBE": -1.076}, "free_energy_at_200_°C": {"rev-vdW-DF2": -1.08, "r²SCAN+rVV10": -1.154, "optB88-vdW": -1.134, "RPBE": -0.863}, "free_energy_at_300_°C": {"rev-vdW-DF2": -1.034, "r²SCAN+rVV10": -1.108, "optB88-vdW": -1.088, "RPBE": -0.817}, "free_energy_at_400_°C": {"rev-vdW-DF2": -0.989, "r²SCAN+rVV10": -1.062, "optB88-vdW": -1.042, "RPBE": -0.771}}, "in_rev-vdW-DF2": {"space_group": "P-6m2 (187)", "volume_in_Å³_an_atom": 8.95, "shortest_distances_in_Å": {"B–B": 2.51, "B–N": 1.449, "N–N": 2.51}, "structure": {"cell": {"a_Å": 2.51, "b_Å": 2.51, "c_Å": 6.563, "alpha": 90.0, "beta": 90.0, "gamma": 120.0}, "fractional_positions": "B 0.0000 0.0000 0.0000; B 0.3333 0.6667 0.5000; N 0.3333 0.6667 0.0000; N 0.6667 0.3333 0.5000"}, "other_forms": [{"space_group": "Fmm2 (42)", "higher_by_eV_an_atom": 0.002}, {"space_group": "P6_3/mmc (194)", "higher_by_eV_an_atom": 0.002}], "phonons": {"atoms_in_the_supercell": 48, "highest_in_cm⁻¹_with_no_LO–TO_splitting": 1456, "zero_point_energy_in_eV_an_atom": 0.153, "entropy_at_298_K_in_J/K_a_mole_of_formula_units": 14.8}}, "Kohn–Sham_gap_in_eV_on_the_k-mesh,_which_can_miss_the_band_edges_or_a_crossing": {"rev-vdW-DF2": 4.31, "r²SCAN+rVV10": 4.84, "optB88-vdW": 4.36, "RPBE": 4.45}, "run_times": ["rev-vdW-DF2 relaxation of a crystal, 3 runs (2 to 4 atoms): 7 to 11 s each on 16 vCPUs (AMD EPYC).", "rev-vdW-DF2 single point, with a search for lower electronic states, 3 runs (2 to 4 atoms): 5 to 14 s each on 16 vCPUs (AMD EPYC).", "r²SCAN+rVV10 single point, with a search for lower electronic states (4 atoms): 6 s on 16 vCPUs (AMD EPYC).", "optB88-vdW single point, with a search for lower electronic states (4 atoms): 5 s on 16 vCPUs (AMD EPYC).", "RPBE single point, with a search for lower electronic states (4 atoms): 4 s on 16 vCPUs (AMD EPYC).", "rev-vdW-DF2 forces for phonopy's finite displacements, in the DFT code (48 atoms): 26 s on 16 vCPUs (AMD EPYC)."]}